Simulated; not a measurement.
{"formula": "KRaP", "space_group": "Pnma", "property": "orbital make-up of the electronic states", "method": {"name": "r²SCAN+rVV10, with Löwdin's projections of the states", "program": "our DFT code", "known_error": "In our tests on 61 crystals, our DFT code and VASP agreed within 0.05 eV on a centre and 1 point on a share nine times in ten, but another choice of orbitals often changes a share by 10 to 60% of itself, and typically moves a centre by 0.1 eV, or by 0.3 for an early metal's d and 0.7 for a metal's p."}, "notes": ["Our DFT code projects the states on free atoms' orbitals, made orthogonal by Löwdin's method, and our own script averages over energy, so counts and shares are approximate.", "A shell's centre is the mean energy of the middle 80% of its filled states, over all its element's atoms, and its marks are the means around their 10% and 90% points. Its count includes its share of the bonds, so a formally empty shell has one too.", "Energies are from the valence-band top, and states are counted down to −17 eV. A shell may have gaps between its marks, so its centre is a mean and needn't be a level. Weight in a distant band can pull a mark far out, and the centre too.", "The shares of the highest filled and the lowest empty state are means over any states that are degenerate with them. Those within 0.3 eV can differ, since a flatter band nearby can outweigh that state.", "The empty d shell of Ra is projected on for the shares, and not for the counts.", "The d shell of Ra is wide enough to take in part of the neighbours' states, so its weight in the filled states can be too high.", "The values leave out spin–orbit coupling.", "The remaining notes are on the crystal's structure and ground state.", "Nearly all the compounds of Ra from which the hull is built are copies of like elements' compounds, so a missing competing phase is likelier than usual."], "caution": "Some of these results are doubtful; see the notes after them.", "structure": {"cell": {"a": 10.987, "b": 5.501, "c": 7.802}, "sites": [["K", "4c", 0.1051, 0.25, 0.0153], ["Ra", "4c", 0.1398, 0.25, 0.5132], ["P", "4c", 0.3748, 0.25, 0.7739]], "relaxed_in": "r²SCAN+rVV10", "starting_structure": "a guess, made by putting other elements into another crystal's structure, with its cell estimated from like compounds, by learned potentials and a fit to DFT's volumes"}, "values": {"filled_shells": {"K 3p": {"electrons_per_atom": 6.0, "centre_eV": -14.63, "lower_mark_eV": -14.8, "upper_mark_eV": -14.5}, "P 3p": {"electrons_per_atom": 4.9, "centre_eV": -0.67, "lower_mark_eV": -1.3, "upper_mark_eV": -0.2}}, "shares_within_0.3_eV_of_the_valence_band_top_percent": {"P 3p": 83, "Ra 6d": 9, "the rest": 8}, "shares_within_0.3_eV_of_the_conduction_band_bottom_percent": {"P 3p": 5, "Ra 6d": 2, "the rest": 92}, "shares_of_the_highest_filled_state_percent": {"P 3p": 84, "Ra 6d": 10, "the rest": 7}, "shares_of_the_lowest_empty_state_percent": {"Ra 6d": 1, "the rest": 99}}, "ground_state": {"method": "r²SCAN+rVV10", "program": "our DFT code", "energy_above_hull_meV_per_atom": 0, "magnetic_order": "none"}, "notes_on_the_results": {"notes": ["The highest energy at which K 3p holds most of the states is −14.51 eV, and the next band begins 2.45 eV above that.", "The rest of the states lies in shells that aren't named, such as most elements' outer s, or in no orbital, as between the atoms. At the conduction-band bottom it is so large that the named shells are a poor description. Most metals' empty p shells aren't projected on, so their neighbours' counts and shares take in part of that weight.", "The remaining notes are on the crystal's structure and ground state.", "At its size, the gap in r²SCAN+rVV10 is typically 20 to 40% too narrow, by our tests, and can be under half the real one."]}, "run_times": {"this_property": ["Our DFT code, r²SCAN+rVV10 single point with density of states, 2 runs (12 atoms, 72 k-points, 350-point k-mesh for the density of states): 39 to 56 s each on 16 vCPUs (Intel Xeon).", "Of these, the runs added for the analysis of the shells (methods run: r²SCAN+rVV10) used 15 vCPU-minutes.", "Of these, the runs added for the analysis of the band edges (methods run: r²SCAN+rVV10) used 10 vCPU-minutes.", "A calculation may also rest on runs that weren't added for it."]}}